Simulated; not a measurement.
{"series": "Selective deposition: each precursor on a layer of aniline on bare C54-TiSi₂(001)", "what_changes": "the precursor", "about": "These values are gathered from the members' own records, and the series may have further members that aren't given here. A pair of members is compared in the methods that have both. The methods disagree on it if two put it in opposite orders, each by more than any stated margin, and it's otherwise too close to tell if one is within that margin. Signs are counted likewise. A percentage is null where the mean size is within the margin. Agreement between methods doesn't show that they're right.", "quantities": [{"quantity": "the whole precursor's adsorption energy on the full layer, in eV", "methods_and_checks": ["Plane-wave PAW DFT on slabs in the DFT code. Learned potentials proposed the structures, r²SCAN+rVV10 converged them, and any other method is a single point on those. Energies have no zero-point terms. Each member has the fastest of its searched reactions, by transition-state theory at 250 °C and 10 Pa, so the sort can change along the series. A product can fall back until its by-product leaves, or until a further step uses it up, which is assumed to take a second. An H atom that splits off an arriving molecule on a metal is assumed not to return. The layer is one packing in a small periodic cell, on an ideal slab, and a missing molecule repeats in every cell. A real layer has a range of gaps, and boundaries and dirt, and can spread aside to make room. A co-reactant can also change it, as by hydrolysing a silane's remaining ligands. So these numbers don't say whether a real film grows. No barrier in a layer has been checked against a measurement. Forty cases on layers were searched again, from another seed and with twice the effort. In r²SCAN+rVV10, 76 bound states moved by 0.06 eV on average (5% of the binding), and three were lower by 0.2 to 0.9 eV. 126 reactions' tops moved by 0.15 eV (13% of their mean distance from the gas's level): 12 were lower by 0.2 to 1.3 eV, and 14 higher by 0.2 to 1.0. So the fastest rate at 250 °C moved over a hundredfold on 17 of 75 faces. Both searches share their potentials and their rules for sites, and can miss the same path. These are calculated steps on ideal slabs, and no forecast of whether or where a film grows, even where the methods agree. A rule that we built on such steps called 22 of 50 published cases of selective deposition rightly (44%), where always saying “no selectivity” gets 25."], "members": [{"member": "Hf(NMe₂)₄ [tetrakis(dimethylamido)hafnium]", "r²SCAN+rVV10": -0.65, "rev-vdW-DF2": -0.54, "optB88-vdW": -0.83}, {"member": "HfCl₄ [hafnium tetrachloride]", "r²SCAN+rVV10": -0.43, "rev-vdW-DF2": -0.31, "optB88-vdW": -0.49}, {"member": "MoCl₅ [molybdenum pentachloride]", "note": "It's held by a transfer of charge, with no bond, and so this depends on its coverage.", "r²SCAN+rVV10": -0.92, "rev-vdW-DF2": -0.81, "optB88-vdW": -0.97}, {"member": "MoO₂Cl₂ [dichlorodioxomolybdenum]", "note": "It binds more strongly beyond a barrier to its entry.", "r²SCAN+rVV10": -0.37, "rev-vdW-DF2": -0.33, "optB88-vdW": -0.46}, {"member": "Ru(tmm)(CO)₃ [tricarbonyl(trimethylenemethane)ruthenium]", "r²SCAN+rVV10": -0.42, "rev-vdW-DF2": -0.34, "optB88-vdW": -0.52}], "agreement": {"margin": 0.1, "all methods": {"on_each_member's_sign": {"agree": 5, "disagree": 0}, "on_each_pair's_order": {"agree": 7, "disagree": 0, "too_close_to_tell": 3}}, "rev-vdW-DF2 against r²SCAN+rVV10": {"on_each_member's_sign": {"agree": 5, "disagree": 0}, "on_each_pair's_order": {"agree": 7, "disagree": 0, "too_close_to_tell": 3}, "mean_difference": 0.092, "mean_absolute_difference_as_percent_of_the_mean_size": 16.5, "mean_absolute_difference_in_changes_between_members_as_percent_of_their_mean_size": 14.3}, "optB88-vdW against r²SCAN+rVV10": {"on_each_member's_sign": {"agree": 5, "disagree": 0}, "on_each_pair's_order": {"agree": 7, "disagree": 0, "too_close_to_tell": 3}, "mean_difference": -0.096, "mean_absolute_difference_as_percent_of_the_mean_size": 17.2, "mean_absolute_difference_in_changes_between_members_as_percent_of_their_mean_size": 22.6}}}, {"quantity": "the energy of the fastest reaction's top on the full layer, from the reactants, in eV", "methods_and_checks": ["Plane-wave PAW DFT on slabs in the DFT code. Learned potentials proposed the structures, r²SCAN+rVV10 converged them, and any other method is a single point on those. Energies have no zero-point terms. Each member has the fastest of its searched reactions, by transition-state theory at 250 °C and 10 Pa, so the sort can change along the series. A product can fall back until its by-product leaves, or until a further step uses it up, which is assumed to take a second. An H atom that splits off an arriving molecule on a metal is assumed not to return. The layer is one packing in a small periodic cell, on an ideal slab, and a missing molecule repeats in every cell. A real layer has a range of gaps, and boundaries and dirt, and can spread aside to make room. A co-reactant can also change it, as by hydrolysing a silane's remaining ligands. So these numbers don't say whether a real film grows. No barrier in a layer has been checked against a measurement. Forty cases on layers were searched again, from another seed and with twice the effort. In r²SCAN+rVV10, 76 bound states moved by 0.06 eV on average (5% of the binding), and three were lower by 0.2 to 0.9 eV. 126 reactions' tops moved by 0.15 eV (13% of their mean distance from the gas's level): 12 were lower by 0.2 to 1.3 eV, and 14 higher by 0.2 to 1.0. So the fastest rate at 250 °C moved over a hundredfold on 17 of 75 faces. Both searches share their potentials and their rules for sites, and can miss the same path. These are calculated steps on ideal slabs, and no forecast of whether or where a film grows, even where the methods agree. A rule that we built on such steps called 22 of 50 published cases of selective deposition rightly (44%), where always saying “no selectivity” gets 25."], "members": [{"member": "Hf(NMe₂)₄ [tetrakis(dimethylamido)hafnium]", "note": "Hf(NMe₂)₄ → C₈H₂₃HfN₄* + H*, by C–H scission. Somewhere on its path inhibitors have moved across the face, with no barrier calculated for that. Somewhere on its path other bonds changed too, or an inhibitor was pushed up.", "r²SCAN+rVV10": 2.12, "rev-vdW-DF2": 2.35, "optB88-vdW": 2.04}, {"member": "HfCl₄ [hafnium tetrachloride]", "note": "[C₆H₆N]* + HfCl₄ → Cl* + [C₆H₆N]HfCl₃, where the inhibitor's group is in square brackets. Its top is a constrained structure, and no saddle.", "r²SCAN+rVV10": 1.07, "rev-vdW-DF2": 1.3, "optB88-vdW": 1.15}, {"member": "MoCl₅ [molybdenum pentachloride]", "note": "[C₆H₆N]* + MoCl₅ → Cl* + [C₆H₆N]MoCl₄, where the inhibitor's group is in square brackets. Its top is a constrained structure, and no saddle. Somewhere on its path other bonds changed too, or an inhibitor was pushed up.", "r²SCAN+rVV10": 0.74, "rev-vdW-DF2": 1.24, "optB88-vdW": 1.09}, {"member": "MoO₂Cl₂ [dichlorodioxomolybdenum]", "note": "MoO₂Cl₂ → MoO₂Cl* + Cl*. Its top is a constrained structure, and no saddle. Somewhere on its path other bonds changed too, or an inhibitor was pushed up.", "r²SCAN+rVV10": 0.3, "optB88-vdW": 0.33}, {"member": "Ru(tmm)(CO)₃ [tricarbonyl(trimethylenemethane)ruthenium]", "note": "Ru(tmm)(CO)₃ → Ru(CO)₃* + tmm*. Its top is a constrained structure, and no saddle. Somewhere on its path inhibitors have moved across the face, with no barrier calculated for that. Somewhere on its path other bonds changed too, or an inhibitor was pushed up.", "r²SCAN+rVV10": 3.45, "rev-vdW-DF2": 3.63, "optB88-vdW": 3.42}]}, {"quantity": "the whole precursor's adsorption energy on the layer with one molecule missing, in eV", "methods_and_checks": ["Plane-wave PAW DFT on slabs in the DFT code. Learned potentials proposed the structures, r²SCAN+rVV10 converged them, and any other method is a single point on those. Energies have no zero-point terms. Each member has the fastest of its searched reactions, by transition-state theory at 250 °C and 10 Pa, so the sort can change along the series. A product can fall back until its by-product leaves, or until a further step uses it up, which is assumed to take a second. An H atom that splits off an arriving molecule on a metal is assumed not to return. The layer is one packing in a small periodic cell, on an ideal slab, and a missing molecule repeats in every cell. A real layer has a range of gaps, and boundaries and dirt, and can spread aside to make room. A co-reactant can also change it, as by hydrolysing a silane's remaining ligands. So these numbers don't say whether a real film grows. No barrier in a layer has been checked against a measurement. Forty cases on layers were searched again, from another seed and with twice the effort. In r²SCAN+rVV10, 76 bound states moved by 0.06 eV on average (5% of the binding), and three were lower by 0.2 to 0.9 eV. 126 reactions' tops moved by 0.15 eV (13% of their mean distance from the gas's level): 12 were lower by 0.2 to 1.3 eV, and 14 higher by 0.2 to 1.0. So the fastest rate at 250 °C moved over a hundredfold on 17 of 75 faces. Both searches share their potentials and their rules for sites, and can miss the same path. These are calculated steps on ideal slabs, and no forecast of whether or where a film grows, even where the methods agree. A rule that we built on such steps called 22 of 50 published cases of selective deposition rightly (44%), where always saying “no selectivity” gets 25."], "members": [{"member": "Hf(NMe₂)₄ [tetrakis(dimethylamido)hafnium]", "r²SCAN+rVV10": -0.91, "rev-vdW-DF2": -0.79, "optB88-vdW": -1.2}, {"member": "HfCl₄ [hafnium tetrachloride]", "r²SCAN+rVV10": -0.85, "rev-vdW-DF2": -0.65, "optB88-vdW": -0.91}, {"member": "MoCl₅ [molybdenum pentachloride]", "r²SCAN+rVV10": -2.6, "rev-vdW-DF2": -2.07, "optB88-vdW": -2.44}, {"member": "MoO₂Cl₂ [dichlorodioxomolybdenum]", "r²SCAN+rVV10": -2.6, "rev-vdW-DF2": -2.29, "optB88-vdW": -2.45}, {"member": "Ru(tmm)(CO)₃ [tricarbonyl(trimethylenemethane)ruthenium]", "r²SCAN+rVV10": -0.64, "rev-vdW-DF2": -0.57, "optB88-vdW": -0.83}], "agreement": {"margin": 0.1, "all methods": {"on_each_member's_sign": {"agree": 5, "disagree": 0}, "on_each_pair's_order": {"agree": 7, "disagree": 0, "too_close_to_tell": 3}}, "rev-vdW-DF2 against r²SCAN+rVV10": {"on_each_member's_sign": {"agree": 5, "disagree": 0}, "on_each_pair's_order": {"agree": 7, "disagree": 0, "too_close_to_tell": 3}, "mean_difference": 0.246, "mean_absolute_difference_as_percent_of_the_mean_size": 16.2, "mean_absolute_difference_in_changes_between_members_as_percent_of_their_mean_size": 19.6}, "optB88-vdW against r²SCAN+rVV10": {"on_each_member's_sign": {"agree": 5, "disagree": 0}, "on_each_pair's_order": {"agree": 7, "disagree": 0, "too_close_to_tell": 3}, "mean_difference": -0.046, "mean_absolute_difference_as_percent_of_the_mean_size": 11.2, "mean_absolute_difference_in_changes_between_members_as_percent_of_their_mean_size": 21.9}}}, {"quantity": "the energy of the fastest reaction's top on the layer with one molecule missing, from the reactants, in eV", "methods_and_checks": ["Plane-wave PAW DFT on slabs in the DFT code. Learned potentials proposed the structures, r²SCAN+rVV10 converged them, and any other method is a single point on those. Energies have no zero-point terms. Each member has the fastest of its searched reactions, by transition-state theory at 250 °C and 10 Pa, so the sort can change along the series. A product can fall back until its by-product leaves, or until a further step uses it up, which is assumed to take a second. An H atom that splits off an arriving molecule on a metal is assumed not to return. The layer is one packing in a small periodic cell, on an ideal slab, and a missing molecule repeats in every cell. A real layer has a range of gaps, and boundaries and dirt, and can spread aside to make room. A co-reactant can also change it, as by hydrolysing a silane's remaining ligands. So these numbers don't say whether a real film grows. No barrier in a layer has been checked against a measurement. Forty cases on layers were searched again, from another seed and with twice the effort. In r²SCAN+rVV10, 76 bound states moved by 0.06 eV on average (5% of the binding), and three were lower by 0.2 to 0.9 eV. 126 reactions' tops moved by 0.15 eV (13% of their mean distance from the gas's level): 12 were lower by 0.2 to 1.3 eV, and 14 higher by 0.2 to 1.0. So the fastest rate at 250 °C moved over a hundredfold on 17 of 75 faces. Both searches share their potentials and their rules for sites, and can miss the same path. These are calculated steps on ideal slabs, and no forecast of whether or where a film grows, even where the methods agree. A rule that we built on such steps called 22 of 50 published cases of selective deposition rightly (44%), where always saying “no selectivity” gets 25."], "members": [{"member": "Hf(NMe₂)₄ [tetrakis(dimethylamido)hafnium]", "note": "[C₆H₅N]H* + Hf(NMe₂)₄ → [C₆H₅N]Hf(NMe₂)₃* + HNMe₂, where the inhibitor's group is in square brackets. Somewhere on its path other bonds changed too, or an inhibitor was pushed up.", "r²SCAN+rVV10": 0.64, "rev-vdW-DF2": 0.85, "optB88-vdW": 0.7}, {"member": "HfCl₄ [hafnium tetrachloride]", "note": "[C₆H₆N]* + HfCl₄ → Cl* + [C₆H₆N]HfCl₃, where the inhibitor's group is in square brackets. Its top is a constrained structure, and no saddle. Its products apart lie higher still.", "r²SCAN+rVV10": -0.29, "rev-vdW-DF2": -0.13, "optB88-vdW": -0.35}, {"member": "MoCl₅ [molybdenum pentachloride]", "note": "MoCl₅ → MoCl₄* + Cl*. Its top is a constrained structure, and no saddle. Somewhere on its path inhibitors have moved across the face, with no barrier calculated for that. Somewhere on its path other bonds changed too, or an inhibitor was pushed up.", "r²SCAN+rVV10": -2.39, "rev-vdW-DF2": -2.1, "optB88-vdW": -2.18}, {"member": "MoO₂Cl₂ [dichlorodioxomolybdenum]", "note": "No further reaction was searched, since in the learned potential the precursor reacts freely with the face itself. The products of scission of its Mo–Cl bond didn't keep their bonds as DFT relaxed them."}, {"member": "Ru(tmm)(CO)₃ [tricarbonyl(trimethylenemethane)ruthenium]", "note": "Ru(tmm)(CO)₃ → Ru(tmm)(CO)₂* + CO*. Its top is a constrained structure, and no saddle. Somewhere on its path inhibitors have moved across the face, with no barrier calculated for that. Somewhere on its path other bonds changed too, or an inhibitor was pushed up.", "rev-vdW-DF2": 0.78, "optB88-vdW": 0.76}]}]}